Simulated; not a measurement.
{"series": "Pt clusters on monolayer h-BN", "what_changes": "the number of atoms", "about": "These values are gathered from the members' own records, and the series may have further members that aren't given here. A pair of members is compared in the methods that have both. The methods disagree on it if two put it in opposite orders, each by more than any stated margin, and it's otherwise too close to tell if one is within that margin. Signs are counted likewise. A percentage is null where the mean size is within the margin. Agreement between methods doesn't show that they're right.", "quantities": [{"quantity": "heaped less flat, for the whole cluster (positive if flat is lower), in eV", "methods_and_checks": ["Slab DFT in our DFT code, on the lowest flat and heaped clusters that a search with learned potentials and DFT found. Each semilocal method relaxed those, and any hybrid's or VASP's values are single points. A positive binding is a gain. One that breaks or much stretches a bond of the slab counts as reacted, and is used only where no other was found, or where most clusters react. A cluster is heaped if an atom sits on top of others, or stands over 1.2 Å above one and clearly further from the slab, so an upright one counts. Any other is called flat, and can be tilted, puckered or even three-dimensional. Either may be a saddle. This method missed our own marks against measurements. In r²SCAN+rVV10, dimers' binding on metals had a median error of 47% (0.09 eV; always guessing the measured median gives 34%), too strong in 6 of 14, with the right sign in 10 of 11 changes over 0.1 eV. Lone atoms' binding, nearly all on metals, had a median error of 26% (0.53 eV; always guessing the measured median gives 15%), too strong in 21 of 26, with the right sign in 48 of 62 changes over 0.1 eV. Whether the flat cluster of six is the lower gave the observed wetting in 50 of 59 pairs, and wrongly said 'wets' in 9 and 'does not wet' in 0, while guessing that metals alone are wetted gets 50. No nitride, silica or passivated face was among these. The search can miss a form's lowest cluster, and the slab, its mesh or a sheet's cell can be too small. A search of twice the effort from another seed, on 25 random pairs whose surface mostly stays intact, ended over 0.1 eV lower for 8 of 129 structures and as much higher for 1 (by at most 1.2 eV, or 11% of that one's binding against free atoms). It found 6 forms that the first hadn't, and missed 3. With a denser mesh (and a metal one layer thicker) or a wider sheet, the binding per atom of 12 clusters of four against free atoms moved by at most 0.09 eV (2%). Heaped less flat moved by at most 0.11 eV (10% of its mean size), but for one case whose new search missed the lowest heap, by 2.0 eV."], "members": [{"member": "2 atoms", "note": "Its own record lists doubts.", "r²SCAN+rVV10": -0.43, "PBEsol": -0.33, "rev-vdW-DF2": -0.48, "HSE06+D3(BJ)": -0.21}, {"member": "3 atoms", "note": "Its own record lists doubts.", "r²SCAN+rVV10": -1.63, "PBEsol": -1.71, "rev-vdW-DF2": -1.59}, {"member": "6 atoms", "note": "Its flat form's atoms differ in height by 1.2 Å, so that form isn't a level layer. Its own record lists doubts.", "r²SCAN+rVV10": -1.6, "HSE06+D3(BJ)": -1.78}], "agreement": {"margin": 0.05, "all methods": {"on_each_member's_sign": {"agree": 3, "disagree": 0}, "on_each_pair's_order": {"agree": 2, "disagree": 0}}, "PBEsol against r²SCAN+rVV10": {"on_each_member's_sign": {"agree": 2, "disagree": 0}, "on_each_pair's_order": {"agree": 1, "disagree": 0}, "mean_difference": 0.01, "mean_absolute_difference_as_percent_of_the_mean_size": 8.7, "mean_absolute_difference_in_changes_between_members_as_percent_of_their_mean_size": 15.0}, "rev-vdW-DF2 against r²SCAN+rVV10": {"on_each_member's_sign": {"agree": 2, "disagree": 0}, "on_each_pair's_order": {"agree": 1, "disagree": 0}, "mean_difference": -0.005, "mean_absolute_difference_as_percent_of_the_mean_size": 4.4, "mean_absolute_difference_in_changes_between_members_as_percent_of_their_mean_size": 7.5}, "HSE06+D3(BJ) against r²SCAN+rVV10": {"on_each_member's_sign": {"agree": 2, "disagree": 0}, "on_each_pair's_order": {"agree": 1, "disagree": 0}, "mean_difference": 0.02, "mean_absolute_difference_as_percent_of_the_mean_size": 19.7, "mean_absolute_difference_in_changes_between_members_as_percent_of_their_mean_size": 34.2}}}, {"quantity": "binding of the last atom, against a lone adatom, in eV", "methods_and_checks": ["Slab DFT in our DFT code, on the lowest flat and heaped clusters that a search with learned potentials and DFT found. Each semilocal method relaxed those, and any hybrid's or VASP's values are single points. A positive binding is a gain. One that breaks or much stretches a bond of the slab counts as reacted, and is used only where no other was found, or where most clusters react. A cluster is heaped if an atom sits on top of others, or stands over 1.2 Å above one and clearly further from the slab, so an upright one counts. Any other is called flat, and can be tilted, puckered or even three-dimensional. Either may be a saddle. This method missed our own marks against measurements. In r²SCAN+rVV10, dimers' binding on metals had a median error of 47% (0.09 eV; always guessing the measured median gives 34%), too strong in 6 of 14, with the right sign in 10 of 11 changes over 0.1 eV. Lone atoms' binding, nearly all on metals, had a median error of 26% (0.53 eV; always guessing the measured median gives 15%), too strong in 21 of 26, with the right sign in 48 of 62 changes over 0.1 eV. Whether the flat cluster of six is the lower gave the observed wetting in 50 of 59 pairs, and wrongly said 'wets' in 9 and 'does not wet' in 0, while guessing that metals alone are wetted gets 50. No nitride, silica or passivated face was among these. The search can miss a form's lowest cluster, and the slab, its mesh or a sheet's cell can be too small. A search of twice the effort from another seed, on 25 random pairs whose surface mostly stays intact, ended over 0.1 eV lower for 8 of 129 structures and as much higher for 1 (by at most 1.2 eV, or 11% of that one's binding against free atoms). It found 6 forms that the first hadn't, and missed 3. With a denser mesh (and a metal one layer thicker) or a wider sheet, the binding per atom of 12 clusters of four against free atoms moved by at most 0.09 eV (2%). Heaped less flat moved by at most 0.11 eV (10% of its mean size), but for one case whose new search missed the lowest heap, by 2.0 eV."], "members": [{"member": "2 atoms", "note": "Its own record lists doubts.", "r²SCAN+rVV10": 1.61, "PBEsol": 1.28, "rev-vdW-DF2": 1.4, "HSE06+D3(BJ)": 1.17}, {"member": "3 atoms", "note": "Its own record lists doubts.", "r²SCAN+rVV10": 2.7, "PBEsol": 2.9, "rev-vdW-DF2": 2.62}, {"member": "4 atoms", "note": "Its own record lists doubts.", "r²SCAN+rVV10": 2.63, "PBEsol": 2.59, "rev-vdW-DF2": 2.41}, {"member": "5 atoms", "note": "Its own record lists doubts.", "r²SCAN+rVV10": 2.35, "PBEsol": 2.21, "rev-vdW-DF2": 2.3}, {"member": "6 atoms", "note": "Its flat form's atoms differ in height by 1.2 Å, so that form isn't a level layer. Its own record lists doubts.", "r²SCAN+rVV10": 3.18, "PBEsol": 3.22, "rev-vdW-DF2": 2.98}], "agreement": {"margin": 0.05, "all methods": {"on_each_member's_sign": {"agree": 5, "disagree": 0}, "on_each_pair's_order": {"agree": 10, "disagree": 0}}, "PBEsol against r²SCAN+rVV10": {"on_each_member's_sign": {"agree": 5, "disagree": 0}, "on_each_pair's_order": {"agree": 10, "disagree": 0}, "mean_difference": -0.054, "mean_absolute_difference_as_percent_of_the_mean_size": 6.0, "mean_absolute_difference_in_changes_between_members_as_percent_of_their_mean_size": 35.5}, "rev-vdW-DF2 against r²SCAN+rVV10": {"on_each_member's_sign": {"agree": 5, "disagree": 0}, "on_each_pair's_order": {"agree": 10, "disagree": 0}, "mean_difference": -0.152, "mean_absolute_difference_as_percent_of_the_mean_size": 6.1, "mean_absolute_difference_in_changes_between_members_as_percent_of_their_mean_size": 13.5}}}, {"quantity": "energy per atom over the bulk metal, in eV", "methods_and_checks": ["Slab DFT in our DFT code, on the lowest flat and heaped clusters that a search with learned potentials and DFT found. Each semilocal method relaxed those, and any hybrid's or VASP's values are single points. A positive binding is a gain. One that breaks or much stretches a bond of the slab counts as reacted, and is used only where no other was found, or where most clusters react. A cluster is heaped if an atom sits on top of others, or stands over 1.2 Å above one and clearly further from the slab, so an upright one counts. Any other is called flat, and can be tilted, puckered or even three-dimensional. Either may be a saddle. This method missed our own marks against measurements. In r²SCAN+rVV10, dimers' binding on metals had a median error of 47% (0.09 eV; always guessing the measured median gives 34%), too strong in 6 of 14, with the right sign in 10 of 11 changes over 0.1 eV. Lone atoms' binding, nearly all on metals, had a median error of 26% (0.53 eV; always guessing the measured median gives 15%), too strong in 21 of 26, with the right sign in 48 of 62 changes over 0.1 eV. Whether the flat cluster of six is the lower gave the observed wetting in 50 of 59 pairs, and wrongly said 'wets' in 9 and 'does not wet' in 0, while guessing that metals alone are wetted gets 50. No nitride, silica or passivated face was among these. The search can miss a form's lowest cluster, and the slab, its mesh or a sheet's cell can be too small. A search of twice the effort from another seed, on 25 random pairs whose surface mostly stays intact, ended over 0.1 eV lower for 8 of 129 structures and as much higher for 1 (by at most 1.2 eV, or 11% of that one's binding against free atoms). It found 6 forms that the first hadn't, and missed 3. With a denser mesh (and a metal one layer thicker) or a wider sheet, the binding per atom of 12 clusters of four against free atoms moved by at most 0.09 eV (2%). Heaped less flat moved by at most 0.11 eV (10% of its mean size), but for one case whose new search missed the lowest heap, by 2.0 eV."], "members": [{"member": "2 atoms", "note": "Its own record lists doubts.", "r²SCAN+rVV10": 3.6, "PBEsol": 3.68, "rev-vdW-DF2": 3.4}, {"member": "3 atoms", "note": "Its own record lists doubts.", "r²SCAN+rVV10": 2.97, "PBEsol": 2.92, "rev-vdW-DF2": 2.76}, {"member": "4 atoms", "note": "Its own record lists doubts.", "r²SCAN+rVV10": 2.67, "PBEsol": 2.62, "rev-vdW-DF2": 2.49}, {"member": "5 atoms", "note": "Its own record lists doubts.", "r²SCAN+rVV10": 2.55, "PBEsol": 2.52, "rev-vdW-DF2": 2.35}, {"member": "6 atoms", "note": "Its flat form's atoms differ in height by 1.2 Å, so that form isn't a level layer. Its own record lists doubts.", "r²SCAN+rVV10": 2.33, "PBEsol": 2.28, "rev-vdW-DF2": 2.15}], "agreement": {"margin": 0.04, "all methods": {"on_each_member's_sign": {"agree": 5, "disagree": 0}, "on_each_pair's_order": {"agree": 10, "disagree": 0}}, "PBEsol against r²SCAN+rVV10": {"on_each_member's_sign": {"agree": 5, "disagree": 0}, "on_each_pair's_order": {"agree": 10, "disagree": 0}, "mean_difference": -0.02, "mean_absolute_difference_as_percent_of_the_mean_size": 1.8, "mean_absolute_difference_in_changes_between_members_as_percent_of_their_mean_size": 9.5}, "rev-vdW-DF2 against r²SCAN+rVV10": {"on_each_member's_sign": {"agree": 5, "disagree": 0}, "on_each_pair's_order": {"agree": 10, "disagree": 0}, "mean_difference": -0.194, "mean_absolute_difference_as_percent_of_the_mean_size": 6.9, "mean_absolute_difference_in_changes_between_members_as_percent_of_their_mean_size": 2.7}}}]}